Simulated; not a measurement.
{"property": "wetting of a surface by a metal: the energies of its first pseudomorphic layers", "metal": "Ir", "substrate": "Zn(0001)", "series": ["Whole layers on Zn(0001), by the metal", "Whole layers of Ir, by the substrate"], "slab": "The slab was cut from the bulk crystal, and its lowest 2 atoms are held. Its cell has 8 atoms.", "method": "Plane-wave PAW DFT, with a dipole correction, a 18×18 k-mesh and 0.15 eV of Gaussian smearing, from which the energies are extrapolated to none. r²SCAN+rVV10 (cutoff 570 eV) chose the structures. PBEsol (420 eV), rev-vdW-DF2 (420 eV) and RPBE (420 eV) relaxed those again wherever they give a value, with no wider search. Each of these has its own lattice constant, with r²SCAN+rVV10's c/a. In the DFT code each final energy had a search for lower electronic states with collinear spins, which doesn't try every magnetic order. There is no spin–orbit, zero-point or thermal term, and no vibrations were calculated. The free atom is in each method's lowest state, which needn't be the real atom's.", "search": "Each layer has one atom in the face's smallest cell. It was relaxed from each deep hollow of the best stack so far. Each method then relaxed the best again from a shifted start with no symmetry, while the other places may be saddles. The buried layer began as the first, with its atom and the substrate's top one swapped. The face's smallest cell allows nothing with a longer period, such as a slightly denser or looser layer, a dislocation, a ripple, or an alloy or antiferromagnetic order within a layer, any of which could lie lower. The clean face is unreconstructed too, which favours wetting where the real one reconstructs.", "definitions": "A layer's energy is the best stack's with it less the best without it, for each atom, over the unstrained bulk metal. If the first is negative, a whole layer is lower than large islands on this bare surface, so the metal wets it in equilibrium. If it's positive, this pseudomorphic layer alone doesn't wet.", "known_errors": "This method missed our own mark against measurements. In r²SCAN+rVV10 the first layer's sign gave the observed growth in 29 of 35 pairs, and wrongly said 'wets' in 1 and 'does not wet' in 5, while guessing that metals alone are wetted gets 29. Most of the latter misses are cobalt's. Real growth needn't be in equilibrium, and no nitride or carbide was among those pairs. On twelve of their own faces, metals' layers, which should be zero, were within 0.04 eV of it (about 1% of their cohesive energies). The smallest cell can hold a layer that isn't stable. Growing a stack layer by layer can miss a lower one. ", "layers'_energies_over_the_bulk_metal_eV": {"layer 1": {"r²SCAN+rVV10": 0.7, "PBEsol": 0.67, "rev-vdW-DF2": 0.67, "RPBE": 0.55}, "layer 2": {"r²SCAN+rVV10": 0.43, "PBEsol": 0.38, "rev-vdW-DF2": 0.35, "RPBE": 0.29}, "layer 3": {"r²SCAN+rVV10": 0.15, "PBEsol": 0.13, "rev-vdW-DF2": 0.08, "RPBE": 0.01}}, "agreement_on_the_sign": {"layer 1": "all 4 methods agree", "layer 2": "all 4 methods agree", "layer 3": "too close to tell, as a value is within 0.04 eV of zero"}, "first_layer's_change_of_the_surface_energy_J_per_m2": {"r²SCAN+rVV10": 1.93, "PBEsol": 1.84, "rev-vdW-DF2": 1.8, "RPBE": 1.42}, "first_layer's_binding_against_free_atoms_eV": {"r²SCAN+rVV10": 6.88, "PBEsol": 7.71, "rev-vdW-DF2": 7.04, "RPBE": 5.98}, "first_layer_buried_under_the_substrate's_top_layer_over_lying_on_it_eV": {"r²SCAN+rVV10": -0.65, "PBEsol": -0.61, "rev-vdW-DF2": -0.63, "RPBE": -0.58}, "free_atom's_unpaired_electrons": {"r²SCAN+rVV10": 3.0, "PBEsol": 3.0, "rev-vdW-DF2": 3.0, "RPBE": 3.0}, "bulk_metal_cohesive_energy_eV": {"r²SCAN+rVV10": 7.58, "PBEsol": 8.38, "rev-vdW-DF2": 7.71, "RPBE": 6.53}, "in_r²SCAN+rVV10": {"surface_cell_ang": [[2.594, 0.0], [1.297, 2.247]], "bulk_metal": "fcc, with a = 3.834 Å", "principal_strains_of_the_layers_percent": {"against its own fcc (111)": [-4.3, -4.3]}, "clean_slab": {"work_function_eV": 4.31}, "with 1 layer": {"neighbours_beneath_from_the_first_layer_up": ["3 Zn at 2.61 Å"], "top_layer's_other_places_over_this_one_eV": {"3 Zn at 2.61 Å, and straight above Zn at a depth of 4.47 Å": 0.02}, "bader_charges_from_the_first_layer_up_e": [-0.28], "Hirshfeld_moments_from_the_first_layer_up_muB": [0.0], "top_layer's_d_band_centre_within_-10_to_8_eV_of_the_Fermi_level_eV": -2.31, "work_function_eV": 5.57, "atoms_ang": ["Zn 0.000 0.000 2.000", "Zn 2.594 1.498 4.440", "Zn 0.000 0.000 6.819", "Zn 2.594 1.498 9.228", "Zn 0.000 0.001 11.709", "Zn 2.594 1.502 14.215", "Zn 0.000 0.005 16.652", "Zn 2.594 1.504 18.976", "Ir 5.189 3.002 21.119"]}, "with 2 layers": {"neighbours_beneath_from_the_first_layer_up": ["3 Zn at 2.69 Å", "3 Ir at 2.68 Å, and straight above Zn at a depth of 6.82 Å"], "top_layer's_other_places_over_this_one_eV": {"3 Ir at 2.69 Å, and straight above Zn at a depth of 4.47 Å": 0.05}, "bader_charges_from_the_first_layer_up_e": [-0.16, -0.03], "Hirshfeld_moments_from_the_first_layer_up_muB": [0.0, 0.0], "top_layer's_d_band_centre_within_-10_to_8_eV_of_the_Fermi_level_eV": -2.65, "work_function_eV": 5.76, "atoms_ang": ["Zn 0.000 0.000 2.000", "Zn 2.594 1.498 4.440", "Zn 0.000 -0.003 6.825", "Zn 2.594 1.493 9.248", "Zn 0.000 -0.007 11.731", "Zn 2.594 1.488 14.217", "Zn 0.000 -0.012 16.639", "Zn 2.594 1.483 18.995", "Ir 5.189 2.979 21.229", "Ir 7.783 4.477 23.454"]}, "with 3 layers": {"neighbours_beneath_from_the_first_layer_up": ["3 Zn at 2.66 Å", "1 Ir at 2.71 Å and 2 Ir at 2.72 Å, and straight above Zn at a depth of 6.85 Å", "3 Ir at 2.69 Å, and straight above Zn at a depth of 6.70 Å"], "top_layer's_other_places_over_this_one_eV": {"3 Ir at 2.71 Å, and straight above Ir at a depth of 4.53 Å": 0.09}, "bader_charges_from_the_first_layer_up_e": [-0.23, 0.08, -0.05], "Hirshfeld_moments_from_the_first_layer_up_muB": [0.0, 0.0, 0.0], "top_layer's_d_band_centre_within_-10_to_8_eV_of_the_Fermi_level_eV": -2.61, "work_function_eV": 5.62, "atoms_ang": ["Zn 0.000 0.000 2.000", "Zn 2.594 1.498 4.440", "Zn 0.000 -0.003 6.828", "Zn 2.594 1.493 9.251", "Zn 0.000 -0.008 11.728", "Zn 2.594 1.488 14.222", "Zn 0.000 -0.012 16.670", "Zn 2.594 1.483 19.053", "Ir 5.189 2.980 21.255", "Ir 7.783 4.478 23.520", "Ir 10.378 5.976 25.752"]}, "with the buried layer": {"top_atoms_ang": ["Zn 2.594 1.500 14.225", "Zn 0.000 0.003 16.553", "Ir 2.594 1.501 18.750", "Zn 3.892 2.250 21.006"]}}, "run_times": ["r²SCAN+rVV10 relaxation of a bulk metal in the DFT code, 2 runs (1 to 2 atoms): 10 to 12 s each on 8 vCPUs (AMD EPYC).", "r²SCAN+rVV10 relaxation of a clean slab (8 atoms): 36 s on 16 vCPUs (AMD EPYC).", "r²SCAN+rVV10 relaxation of whole layers, with the search for lower states, in the DFT code, 8 runs (9 to 11 atoms): 97 to 684 s each on 8 vCPUs (AMD EPYC).", "r²SCAN+rVV10 relaxation of whole layers from a shifted start, with no symmetry, in the DFT code, 4 runs (9 to 11 atoms): 67 to 208 s each on 8 vCPUs (AMD EPYC).", "PBEsol relaxation of a bulk metal in the DFT code, 2 runs (1 to 2 atoms): 8 s each on 8 vCPUs (AMD EPYC).", "PBEsol relaxation of a clean slab (8 atoms): 5 s on 16 vCPUs (AMD EPYC).", "PBEsol relaxation of whole layers, with the search for lower states, in the DFT code, 4 runs (9 to 11 atoms): 47 to 63 s each on 8 vCPUs (AMD EPYC).", "PBEsol relaxation of whole layers from a shifted start, with no symmetry, in the DFT code, 4 runs (9 to 11 atoms): 24 to 52 s each on 8 vCPUs (AMD EPYC).", "rev-vdW-DF2 relaxation of a bulk metal in the DFT code, 2 runs (1 to 2 atoms): 7 to 12 s each on 8 vCPUs (AMD EPYC).", "rev-vdW-DF2 relaxation of a clean slab (8 atoms): 7 s on 16 vCPUs (AMD EPYC).", "rev-vdW-DF2 relaxation of whole layers, with the search for lower states, in the DFT code, 4 runs (9 to 11 atoms): 49 to 108 s each on 8 vCPUs (AMD EPYC).", "rev-vdW-DF2 relaxation of whole layers from a shifted start, with no symmetry, in the DFT code, 4 runs (9 to 11 atoms): 40 to 114 s each on 8 vCPUs (AMD EPYC).", "RPBE relaxation of a bulk metal in the DFT code, 2 runs (1 to 2 atoms): 8 to 9 s each on 8 vCPUs (AMD EPYC).", "RPBE relaxation of a clean slab (8 atoms): 8 s on 16 vCPUs (AMD EPYC).", "RPBE relaxation of whole layers, with the search for lower states, in the DFT code, 4 runs (9 to 11 atoms): 72 to 188 s each on 8 vCPUs (AMD EPYC).", "RPBE relaxation of whole layers from a shifted start, with no symmetry, in the DFT code, 4 runs (9 to 11 atoms): 34 to 117 s each on 8 vCPUs (AMD EPYC).", "r²SCAN+rVV10 single point of a clean slab, with the search for lower states, in the DFT code (8 atoms): 52 s on 16 vCPUs (AMD EPYC).", "r²SCAN+rVV10 states of a free atom in the DFT code (1 atoms): 242 s on 8 vCPUs (AMD EPYC).", "PBEsol single point of a clean slab, with the search for lower states, in the DFT code (8 atoms): 35 s on 16 vCPUs (AMD EPYC).", "PBEsol states of a free atom in the DFT code (1 atoms): 30 s on 8 vCPUs (AMD EPYC).", "rev-vdW-DF2 single point of a clean slab, with the search for lower states, in the DFT code (8 atoms): 24 s on 16 vCPUs (AMD EPYC).", "rev-vdW-DF2 states of a free atom in the DFT code (1 atoms): 164 s on 8 vCPUs (AMD EPYC).", "RPBE single point of a clean slab, with the search for lower states, in the DFT code (8 atoms): 24 s on 16 vCPUs (AMD EPYC).", "RPBE states of a free atom in the DFT code (1 atoms): 49 s on 8 vCPUs (AMD EPYC)."]}